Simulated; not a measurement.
{"material": "R-3m GaGeTe(0001) on P2₁/c Ba₃As₁₄(011)", "family": "junctions of semiconductors and insulators", "design": {"substrate": "Ba3As14", "film": "GaGeTe", "fit": 1}, "method": "One abrupt interface between two stoichiometric slabs in vacuum, at 0 K, with the film strained to the substrate. Indices are on the axes of each space group's standard setting. Each crystal was relaxed beforehand in r²SCAN+rVV10 in VASP. The learned potential PET-MAD ranked its faces and endings, and with D3 chose the arrangement, and but for magnetic metals and some other magnets set the film's thinning and inner displacements and each slab's far face, which DFT holds as they are. r²SCAN+rVV10 in our DFT code (PAW, 480 eV, dipole correction) relaxed up to 6 Å on each side of the interface, and the same atoms of each slab alone, for up to three pairs of endings. The values are those of the pair with the highest work of separation less the cost of its two cuts, which is the potential's less what the bare slabs gain in DFT. Band edges are those of the unstrained bulk crystals in HSE06, plus any spin–orbit shift from r²SCAN in VASP, lined up by the atoms' potentials in each slab's middle, and followed to the interface along any field there.", "check_against_measurements": {"summary": "The valence offsets were compared with published measurements on 103 pairs, whatever face was measured, and the conduction offsets on 40, many of them derived from measured gaps. They were 0.91 and 0.93 eV off (root mean square). Half of the valence offsets were within 0.38 eV, but 19 missed by over 1 eV, and the worst by 3.9 eV. Sorted afterwards, those with a face that is said to be made neutral by a partly filled plane, or with a warning of a field, did no better than predicting no change, and those with a gap of over 6 eV were about 1.2 eV off. The work and the dipole are unchecked. About a fifth of the library was added after this comparison: most of its magnets, ordered alloys and semimetals, every crystal of over 24 atoms, and those with Pr, Nd or a noble gas.", "properties": {"valence offset": {"bar": "missed, with a mean error in a change of 0.92 eV, against a bar of 0.35 and 1.76 for predicting no change", "least_change_taken_as_resolved": "0.95 eV"}, "conduction offset": {"bar": "missed, with a mean error in a change of 0.70 eV, against a bar of 0.35 and 1.42 for predicting no change", "least_change_taken_as_resolved": "0.95 eV"}}}, "known_limit": "Our DFT code often warns that a k-mesh, which is shifted off Γ, lacks the crystal's symmetry. For 107 bulk crystals with that warning, the HSE06 gaps were within 0.1 eV of VASP's. Its effect on the slabs is untested.", "warnings": ["Spin–orbit coupling may close or invert GaGeTe's gap, which these edges don't allow for, so they may be out by a few tenths of an eV.", "Only those faces of Ba₃As₁₄ that have small cells were tried, so it may have one of lower energy.", "Nothing tests how far the two crystals would react in time, or whether this interface could be grown. Other faces, endings or oxygen contents can give very different values."], "caution": "Some of these results are doubtful; see the notes after them.", "substrate": {"formula": "Ba3As14", "space_group": "P2_1/c", "lattice_lengths_A": [6.878, 13.681, 12.175], "face": "(011)", "cells_in_the_ending": 1, "outer_planes_before_relaxing": "As, BaAs at 1.3 Å, As at 1.7 Å, As at 2.1 Å (the cut goes through a plane of As₃, and leaves it partly filled, with As)", "on_the_relaxed_bare_face": "each element's outermost atom lies at a depth of 0.0 Å for As and 1.7 Å for Ba", "hse06_gap_eV": 1.76, "r2scan_rvv10_gap_without_spin_orbit_coupling_eV": 1.4, "spin_orbit_coupling_included": true, "bare_ionisation_energy_eV": 5.03, "bare_electron_affinity_eV": 3.27}, "film": {"formula": "GaGeTe", "space_group": "R-3m", "lattice_lengths_A": [4.054, 4.054, 35.182], "face": "(0001)", "cells_in_the_ending": 1, "outer_planes_before_relaxing": "Te, Ga at 1.3 Å", "on_the_relaxed_bare_face": "each element's outermost atom lies at a depth of 0.0 Å for Te, 1.2 Å for Ga and 3.7 Å for Ge", "note": "The lattice lengths are the unstrained crystal's, and the bare levels the strained film's.", "hse06_gap_eV": 0.8, "r2scan_rvv10_gap_without_spin_orbit_coupling_eV": 0.51, "spin_orbit_coupling_included": true, "bare_ionisation_energy_eV": 4.67, "bare_electron_affinity_eV": 3.87}, "fit": "8 cells of GaGeTe(0001) on 1 of Ba₃As₁₄(011), with [10-10] along [100], in 116.8 Å² and 198 atoms; the film is strained by +4.8% and −2.0% in the plane and −0.7% along its normal", "values": {"valence_offset_eV": 0.41, "conduction_offset_eV": -0.55, "work_of_separation_J_per_m2": 0.1, "shortest_distance_across_A": 3.34, "interface_dipole_eV": 0.05, "alignment": "straddling (type I), with the lower conduction edge in GaGeTe and the higher valence edge in GaGeTe"}, "standard_errors": {}, "definitions": {"valence_offset_eV": "The film's valence edge less the substrate's.", "conduction_offset_eV": "The film's conduction edge less the substrate's.", "work_of_separation_J_per_m2": "The energy to part the interface into two relaxed slabs, with the film still strained.", "shortest_distance_across_A": "The shortest distance between an atom of the substrate and one of the film.", "interface_dipole_eV": "How far joining raises the film's levels against the substrate's, from where a common vacuum level puts them."}, "search": ["the learned potential PET-MAD, with D3's dispersion, relaxed 32 placings, and has a work of separation of 0.15 J/m² for this one", "Ba₃As₁₄ ends, before relaxing and in one cell of its face, in As, BaAs at 1.3 Å, As at 1.7 Å, As at 2.1 Å (the cut goes through a plane of As₃, and leaves it partly filled, with As)", "GaGeTe ends, before relaxing and in one cell of its face, in Te, Ga at 1.3 Å"], "other_endings": [], "bonding": "shortest distance across 3.34 Å (Te–As, the film's atom first); contacts within 1.17 times their covalent radii and 0.7 Å of both atoms' shortest: Te–Ba 1.7 per nm² at 3.66–3.84 Å", "structure": {"cell_A": [[6.878, 0.0, 0.0], [-0.032, 16.986, 0.0], [0.0, 0.0, 61.44]], "symbols": "As As Ba As As As As As As Ba As As As As As As Ba Ba As As As As As As Ba As As As As As As As Ba As As Ba As As As As As As As Ba As As As As As As Ba Ba As As As As As As Ba As As As As As As As Ba As As Ba As As As As As As As Ba As As As As As As Ba Ba As As As As As As Ba As As As As As As Ba As As Te Ga Ge Ge Ga Te Te Ga Ge Ge Ga Te Te Ga Ge Ge Ga Te Te Ga Ge Ge Ga Te Te Ga Ge Ge Ga Te Te Ga Ge Ge Ga Te Te Ga Ge Ge Ga Te Te Ga Ge Ge Ga Te Te Ga Ge Ge Ga Te Te Ga Ge Ge Ga Te Te Ga Ge Ge Ga Te Te Ga Ge Ge Ga Te Te Ga Ge Ge Ga Te Te Ga Ge Ge Ga Te Te Ga Ge Ge Ga Te Te Ga Ge Ge Ga Te", "substrate_atoms": 102, "positions_from_the_learned_potential_A": [[0.94, 2.5, 6.72], [6.22, 3.96, 7.63], [5.63, 0.56, 8.42], [2.52, 2.47, 8.55], [2.82, 4.84, 9.03], [4.04, 14.01, 9.32], [0.55, 5.48, 9.16], [6.31, 14.52, 9.84], [2.71, 15.9, 10.24], [4.67, 7.22, 10.49], [1.05, 1.83, 10.41], [6.26, 3.52, 10.16], [2.14, 9.66, 10.68], [4.32, 0.29, 11.4], [2.91, 13.7, 11.49], [5.96, 15.64, 12.0], [0.04, 12.0, 12.01], [3.44, 3.44, 12.08], [0.78, 8.17, 12.05], [3.75, 10.27, 12.33], [2.49, 6.64, 12.81], [4.5, 14.1, 13.21], [0.34, 3.55, 13.67], [5.64, 5.34, 13.73], [2.04, 16.48, 13.76], [4.06, 8.2, 13.78], [0.4, 9.34, 14.15], [6.09, 1.53, 14.52], [2.63, 10.1, 14.58], [0.81, 13.6, 14.87], [3.85, 2.16, 15.12], [4.25, 4.53, 15.56], [1.29, 6.47, 15.83], [6.15, 15.04, 16.02], [0.64, 2.86, 16.09], [5.49, 11.43, 16.29], [2.54, 13.37, 16.55], [2.93, 15.74, 17.0], [5.97, 4.3, 17.25], [4.15, 7.8, 17.54], [0.69, 16.37, 17.59], [6.39, 8.56, 17.97], [2.72, 9.7, 18.34], [4.74, 1.42, 18.36], [1.14, 12.56, 18.39], [6.44, 14.35, 18.44], [2.22, 3.76, 18.81], [4.27, 11.23, 19.38], [3.02, 7.59, 19.72], [5.99, 9.69, 20.1], [6.85, 5.97, 20.11], [3.39, 14.46, 20.11], [0.82, 2.24, 20.13], [3.8, 4.34, 20.5], [2.55, 0.7, 20.85], [4.59, 8.18, 21.42], [0.34, 14.57, 21.78], [5.64, 16.36, 21.84], [2.07, 10.52, 21.87], [4.09, 2.24, 21.89], [0.43, 3.37, 22.26], [6.09, 12.55, 22.63], [2.67, 4.13, 22.69], [0.84, 7.63, 22.97], [3.85, 13.18, 23.23], [4.25, 15.55, 23.67], [1.32, 0.5, 23.94], [6.18, 9.08, 24.13], [0.64, 13.88, 24.2], [5.53, 5.47, 24.4], [2.57, 7.4, 24.66], [2.96, 9.77, 25.11], [5.97, 15.32, 25.36], [4.18, 1.83, 25.64], [0.73, 10.41, 25.7], [6.42, 2.59, 26.07], [2.75, 3.73, 26.45], [4.74, 12.44, 26.47], [1.17, 6.59, 26.5], [6.47, 8.38, 26.55], [2.28, 14.78, 27.02], [4.33, 5.29, 27.4], [3.09, 1.64, 27.9], [6.03, 3.75, 28.18], [6.76, 16.91, 28.21], [3.37, 8.44, 28.1], [0.83, 13.3, 28.3], [3.91, 15.21, 28.71], [2.48, 11.64, 28.94], [4.69, 2.27, 29.57], [0.46, 8.05, 29.76], [5.91, 10.04, 29.85], [2.13, 4.58, 29.66], [4.15, 13.04, 29.97], [0.54, 14.48, 30.44], [6.24, 6.32, 31.11], [2.83, 15.02, 30.9], [3.91, 6.85, 31.3], [3.99, 9.23, 31.34], [1.83, 11.97, 32.15], [0.71, 7.99, 32.27], [6.06, 9.93, 32.36], [0.04, 7.85, 54.72], [5.82, 5.73, 53.49], [5.88, 5.73, 51.06], [4.78, 7.85, 50.28], [4.78, 7.85, 47.85], [3.68, 5.73, 46.62], [4.69, 7.85, 43.07], [3.58, 9.98, 41.83], [3.59, 5.73, 39.4], [5.93, 5.72, 38.61], [6.0, 5.68, 36.18], [4.89, 7.83, 34.98], [0.05, 3.6, 54.72], [5.83, 1.48, 53.49], [5.89, 1.48, 51.06], [4.78, 3.6, 50.28], [4.79, 3.6, 47.85], [3.69, 1.48, 46.62], [4.69, 3.61, 43.07], [3.59, 5.73, 41.83], [3.6, 1.48, 39.4], [5.94, 1.48, 38.6], [6.01, 1.49, 36.16], [4.9, 3.6, 34.88], [3.48, 5.73, 54.72], [2.39, 3.6, 53.49], [2.45, 3.6, 51.06], [1.34, 5.73, 50.28], [1.34, 5.73, 47.85], [0.25, 3.6, 46.62], [1.25, 5.73, 43.07], [0.15, 7.85, 41.83], [0.16, 3.6, 39.4], [2.5, 3.6, 38.61], [2.58, 3.58, 36.17], [1.46, 5.69, 34.94], [0.02, 16.34, 54.72], [5.81, 14.22, 53.49], [5.87, 14.22, 51.06], [4.76, 16.34, 50.28], [4.76, 16.34, 47.85], [3.67, 14.22, 46.62], [4.67, 16.35, 43.07], [3.6, 1.48, 41.83], [3.58, 14.22, 39.4], [5.91, 14.22, 38.62], [5.91, 14.27, 36.18], [4.87, 16.36, 34.87], [3.49, 1.48, 54.72], [2.36, 16.34, 53.49], [2.42, 16.34, 51.06], [1.35, 1.48, 50.28], [1.35, 1.48, 47.85], [0.22, 16.34, 46.62], [1.26, 1.48, 43.07], [0.15, 3.61, 41.83], [0.13, 16.34, 39.4], [2.47, 16.34, 38.61], [2.56, 16.41, 36.17], [1.46, 1.48, 34.89], [0.03, 12.1, 54.72], [5.82, 9.97, 53.49], [5.87, 9.97, 51.06], [4.77, 12.1, 50.28], [4.77, 12.1, 47.85], [3.67, 9.97, 46.62], [4.68, 12.1, 43.07], [3.57, 14.22, 41.83], [3.58, 9.97, 39.4], [5.92, 9.98, 38.64], [5.92, 9.97, 36.22], [4.83, 12.12, 34.94], [3.47, 14.22, 54.72], [2.37, 12.1, 53.49], [2.43, 12.1, 51.06], [1.32, 14.22, 50.28], [1.33, 14.22, 47.85], [0.23, 12.1, 46.62], [1.24, 14.22, 43.07], [0.13, 16.35, 41.83], [0.14, 12.1, 39.4], [2.49, 12.1, 38.67], [2.53, 12.15, 36.27], [1.41, 14.23, 34.99], [3.47, 9.97, 54.72], [2.38, 7.85, 53.49], [2.44, 7.85, 51.06], [1.33, 9.97, 50.28], [1.34, 9.97, 47.85], [0.24, 7.85, 46.62], [1.24, 9.98, 43.07], [0.14, 12.1, 41.83], [0.15, 7.85, 39.4], [2.49, 7.85, 38.64], [2.57, 7.76, 36.22], [1.46, 9.98, 35.1]], "relaxed_positions_A": [[0.94, 2.5, 6.72], [6.22, 3.96, 7.63], [5.63, 0.56, 8.42], [2.52, 2.47, 8.55], [2.82, 4.84, 9.03], [4.04, 14.01, 9.32], [0.55, 5.48, 9.16], [6.31, 14.52, 9.84], [2.71, 15.9, 10.24], [4.67, 7.22, 10.49], [1.05, 1.83, 10.41], [6.26, 3.52, 10.16], [2.14, 9.66, 10.68], [4.32, 0.29, 11.4], [2.91, 13.7, 11.49], [5.96, 15.64, 12.0], [0.04, 12.0, 12.01], [3.44, 3.44, 12.08], [0.78, 8.17, 12.05], [3.75, 10.27, 12.33], [2.49, 6.64, 12.81], [4.5, 14.1, 13.21], [0.34, 3.55, 13.67], [5.64, 5.34, 13.73], [2.04, 16.48, 13.76], [4.06, 8.2, 13.78], [0.4, 9.34, 14.15], [6.09, 1.53, 14.52], [2.63, 10.1, 14.58], [0.81, 13.6, 14.87], [3.85, 2.16, 15.12], [4.25, 4.53, 15.56], [1.29, 6.47, 15.83], [6.15, 15.04, 16.02], [0.64, 2.86, 16.09], [5.49, 11.43, 16.29], [2.54, 13.37, 16.55], [2.93, 15.74, 17.0], [5.97, 4.3, 17.25], [4.15, 7.8, 17.54], [0.69, 16.37, 17.59], [6.39, 8.56, 17.97], [2.72, 9.7, 18.34], [4.74, 1.42, 18.36], [1.14, 12.56, 18.39], [6.44, 14.35, 18.44], [2.22, 3.76, 18.81], [4.27, 11.23, 19.38], [3.02, 7.59, 19.72], [5.99, 9.69, 20.1], [6.85, 5.97, 20.11], [3.39, 14.46, 20.11], [0.82, 2.24, 20.13], [3.8, 4.34, 20.5], [2.55, 0.7, 20.85], [4.59, 8.18, 21.42], [0.34, 14.57, 21.78], [5.64, 16.36, 21.84], [2.07, 10.52, 21.87], [4.09, 2.24, 21.89], [0.43, 3.37, 22.26], [6.09, 12.55, 22.63], [2.67, 4.13, 22.69], [0.84, 7.63, 22.97], [3.85, 13.18, 23.23], [4.25, 15.55, 23.67], [1.32, 0.5, 23.94], [6.18, 9.08, 24.13], [0.64, 13.88, 24.2], [5.53, 5.47, 24.4], [2.57, 7.4, 24.66], [2.96, 9.77, 25.11], [5.97, 15.32, 25.36], [4.18, 1.83, 25.64], [0.73, 10.41, 25.7], [6.42, 2.59, 26.07], [2.75, 3.73, 26.45], [4.74, 12.44, 26.47], [1.17, 6.59, 26.5], [6.47, 8.38, 26.55], [2.26, 14.78, 27.02], [4.29, 5.32, 27.43], [3.08, 1.68, 27.9], [6.02, 3.79, 28.17], [6.77, 16.93, 28.23], [3.27, 8.43, 28.26], [0.84, 13.28, 28.32], [3.87, 15.24, 28.71], [2.52, 11.66, 28.97], [4.69, 2.3, 29.55], [-0.17, 7.51, 29.4], [5.95, 9.72, 29.87], [2.08, 4.72, 29.81], [4.18, 13.07, 29.95], [0.54, 14.42, 30.45], [6.27, 6.34, 31.46], [2.81, 15.03, 30.91], [3.9, 6.83, 31.67], [3.96, 9.18, 31.52], [1.91, 11.87, 32.2], [0.6, 7.93, 32.81], [6.19, 9.87, 32.31], [-0.01, 7.86, 54.91], [5.77, 5.74, 53.68], [5.83, 5.74, 51.26], [4.72, 7.86, 50.47], [4.73, 7.86, 48.05], [3.63, 5.74, 46.81], [4.63, 7.86, 43.26], [3.53, 9.99, 42.03], [3.54, 5.74, 39.6], [5.88, 5.74, 38.8], [5.96, 5.73, 36.37], [4.86, 7.85, 35.12], [-0.01, 3.61, 54.91], [5.78, 1.49, 53.68], [5.84, 1.49, 51.26], [4.73, 3.61, 50.47], [4.73, 3.61, 48.05], [3.64, 1.49, 46.81], [4.64, 3.62, 43.26], [3.54, 5.74, 42.03], [3.55, 1.49, 39.6], [5.89, 1.49, 38.81], [5.95, 1.5, 36.38], [4.84, 3.6, 35.14], [3.43, 5.74, 54.91], [2.34, 3.61, 53.68], [2.4, 3.61, 51.26], [1.29, 5.74, 50.47], [1.29, 5.74, 48.05], [0.2, 3.61, 46.81], [1.2, 5.74, 43.26], [0.09, 7.86, 42.03], [0.11, 3.61, 39.6], [2.45, 3.61, 38.83], [2.51, 3.61, 36.4], [1.43, 5.7, 35.15], [-0.03, 16.35, 54.91], [5.76, 14.23, 53.68], [5.81, 14.23, 51.26], [4.71, 16.35, 50.47], [4.71, 16.35, 48.05], [3.61, 14.23, 46.81], [4.62, 16.36, 43.26], [3.54, 1.49, 42.03], [3.53, 14.23, 39.6], [5.87, 14.23, 38.82], [5.89, 14.25, 36.38], [4.83, 16.36, 35.12], [3.44, 1.49, 54.91], [2.31, 16.35, 53.68], [2.37, 16.35, 51.26], [1.3, 1.49, 50.47], [1.3, 1.49, 48.05], [0.17, 16.35, 46.81], [1.21, 1.49, 43.26], [0.1, 3.62, 42.03], [0.08, 16.35, 39.6], [2.42, 16.35, 38.81], [2.5, 16.39, 36.37], [1.42, 1.5, 35.15], [-0.02, 12.11, 54.91], [5.76, 9.98, 53.68], [5.82, 9.98, 51.26], [4.72, 12.11, 50.47], [4.72, 12.11, 48.05], [3.62, 9.98, 46.81], [4.63, 12.11, 43.26], [3.52, 14.23, 42.03], [3.53, 9.98, 39.6], [5.87, 9.99, 38.82], [5.9, 9.95, 36.39], [4.8, 12.12, 35.15], [3.41, 14.23, 54.91], [2.32, 12.11, 53.68], [2.38, 12.11, 51.26], [1.27, 14.23, 50.47], [1.28, 14.23, 48.05], [0.18, 12.11, 46.81], [1.18, 14.23, 43.26], [0.08, 16.36, 42.03], [0.09, 12.11, 39.6], [2.44, 12.12, 38.87], [2.5, 12.13, 36.47], [1.39, 14.22, 35.18], [3.42, 9.98, 54.91], [2.33, 7.86, 53.68], [2.39, 7.86, 51.26], [1.28, 9.98, 50.47], [1.28, 9.98, 48.05], [0.19, 7.86, 46.81], [1.19, 9.99, 43.26], [0.09, 12.11, 42.03], [0.1, 7.86, 39.6], [2.43, 7.86, 38.84], [2.59, 7.78, 36.42], [1.44, 9.98, 35.3]], "largest_force_eV_per_A": 0.032}, "notes_on_the_results": {"warnings": ["Ba₃As₁₄'s bare levels, and so the dipole, are those of its partly filled plane, and may be far from a real surface's. So may the line-up, where the crystals hardly bond.", "The joined cell has rearranged, moving an atom of As in Ba₃As₁₄ by 1.3 Å, and another search could end elsewhere."]}, "run_times": ["structure search with the learned potential PET-MAD and D3 (198 atoms): 400 s on 16 vCPUs (AMD EPYC).", "r²SCAN+rVV10 potentials and edges of a bulk crystal in our DFT code, 2 runs (6 to 34 atoms): 5 to 16 s each on 16 vCPUs (AMD EPYC).", "HSE06 band edges of a bulk crystal in our DFT code (34 atoms): 66 s on 60 vCPUs (Intel Xeon).", "HSE06 band edges of a bulk crystal in our DFT code (6 atoms): 15 s on 16 vCPUs (AMD EPYC).", "r²SCAN+rVV10 relaxation of a slab in our DFT code, 3 runs (96 to 198 atoms): 127 to 3,164 s each on 16 vCPUs (AMD EPYC, Intel Xeon).", "r²SCAN+rVV10 single point of a slab in our DFT code (198 atoms): 477 s on 60 vCPUs (Intel Xeon).", "r²SCAN+rVV10 single point of a slab in our DFT code, 2 runs (96 to 102 atoms): 176 to 260 s each on 16 vCPUs (Intel Xeon)."]}